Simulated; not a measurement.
{"formula": "Nb12Sn3As", "space_group": "Pmmm", "property": "Bader charges", "method": {"name": "r²SCAN, with Bader's analysis of the density", "program": "our DFT code", "known_error": "In our tests on over 100 crystals, our DFT code's and VASP's mean charges of an element differed by 0.01 e in the median, and by about 0.3 e at most, in perchlorates, where our DFT code's match a calculation with all the electrons."}, "notes": ["Sites are numbered by element in the order of the structure's list, and are given only where an element's atoms differ by 0.05 e or more.", "A Bader charge is not an oxidation state: in a salt it's usually smaller, and in an alloy it also counts how the atoms share the space.", "Our own script averages the atoms' charges, and gives any maximum of the density on a bond between two like atoms of a non-metal or metalloid to those atoms.", "Electrons between the atoms, as in an electride, count as an atom's unless the density has a maximum there.", "The values leave out spin–orbit coupling."], "structure": {"cell": {"a": 5.262, "b": 5.244, "c": 10.556}, "sites": [["Nb", "2m", 0, 0.2474, 0], ["Nb", "2n", 0, 0.2556, 0.5], ["Nb", "2s", 0.5, 0, 0.1264], ["Nb", "2s", 0.5, 0, 0.3787], ["Nb", "4x", 0.2566, 0.5, 0.2579], ["Sn", "1f", 0.5, 0.5, 0], ["Sn", "2q", 0, 0, 0.2502], ["As", "1h", 0.5, 0.5, 0.5]], "relaxed_in": "r²SCAN", "starting_structure": "a guess, made by putting other elements into a known structure and scaling its cell"}, "values": {"mean_charges_e": {"Nb": 0.35, "Sn": -0.98, "As": -1.27}, "charges_of_unlike_sites_e": {"Nb1": 0.32, "Nb2": 0.37, "Nb3": 0.37, "Nb4": 0.35, "Nb5": 0.35}, "mean_basin_volumes_Å3": {"Nb": 17.1, "Sn": 22.1, "As": 20.3}}, "ground_state": {"method": "r²SCAN", "program": "our DFT code", "energy_above_hull_meV_per_atom": 26, "magnetic_order": "none"}, "run_times": {"this_property": ["Our DFT code, r²SCAN single point with Bader charges (16 atoms, 294 k-points): 21 s on 16 vCPUs (Intel Xeon)."]}}